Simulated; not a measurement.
{"material": "amorphous Al₆₉Si₂₀Y₁₁ oxide", "family": "silicate, aluminate and oxynitride glasses", "design": {"Al": 69, "Mg": 0, "Sr": 0, "La": 0, "Y": 11, "Sc": 0, "Ta": 0, "Ti": 0, "nitrogen": 0}, "nominal_atomic_percent": {"Al": 26.54, "Si": 7.69, "Y": 4.23, "O": 61.54}, "method": "One small cell of this glass, which a learned potential quenched from the melt. r²SCAN in the DFT code relaxed the atoms without spin, in a cell whose volume the potential had set, and HSE06 was run on the result. A gap lies between a cell's highest filled and lowest empty levels at Γ, so tail and defect states count. The formation energy is from the elements' crystals and O₂ and N₂ molecules, with no correction. The quench is many orders of magnitude faster than any real melt's, and the glass has no hydrogen or pores, so a deposited film may be denser or lighter. This composition may crystallise or unmix when it is really melted.", "check_against_measurements": "None of these values has been checked against measurements.", "atoms_in_the_cell": {"Al": 21, "O": 48, "Si": 6, "Y": 3}, "shows_crystalline_order": false, "formation_energy_ev_per_atom": -3.144, "r2scan_gap_ev": 4.129, "hse06_gap_ev": 5.246, "relaxation": {"converged": true, "steps": 14, "energy_change_ev": -0.1, "largest_force_left_ev_per_angstrom": 0.038}, "structure_from_the_learned_potential": {"cubic_cell_side_angstrom": 9.862, "positions_angstrom": {"Al": [[6.295, 2.985, 9.225], [8.25, 1.049, 8.403], [9.023, 0.572, 2.573], [9.425, 4.449, 3.768], [1.678, 8.775, 2.342], [5.078, 0.995, 7.284], [7.328, 5.366, 7.533], [8.561, 8.567, 0.729], [6.567, 6.648, 4.669], [0.645, 7.002, 4.825], [9.411, 1.756, 5.913], [6.93, 3.526, 5.795], [0.051, 3.891, 8.107], [1.968, 4.486, 5.872], [4.219, 4.247, 0.677], [3.002, 2.902, 8.534], [6.142, 0.184, 0.641], [2.183, 0.096, 7.041], [0.408, 5.691, 0.73], [6.425, 4.355, 2.597], [8.879, 3.128, 1.117]], "O": [[1.768, 3.771, 7.548], [9.073, 6.934, 0.384], [0.729, 4.909, 2.258], [3.863, 1.946, 3.867], [2.681, 3.21, 0.389], [9.107, 6.077, 4.298], [5.966, 3.518, 4.122], [7.876, 2.228, 9.841], [2.875, 8.825, 5.921], [8.906, 0.456, 4.307], [9.654, 8.266, 5.88], [9.077, 5.401, 7.648], [1.085, 1.029, 6.15], [6.133, 8.315, 0.369], [8.081, 0.481, 6.591], [5.305, 9.444, 6.353], [4.887, 0.841, 1.62], [1.465, 6.134, 6.103], [1.065, 3.73, 4.537], [9.754, 4.154, 9.836], [8.74, 9.315, 8.995], [9.32, 2.308, 7.691], [2.381, 0.52, 2.541], [6.45, 6.437, 8.493], [6.151, 6.023, 3.067], [2.787, 8.116, 1.132], [6.986, 3.646, 7.689], [0.031, 9.041, 1.894], [1.811, 7.538, 3.568], [8.52, 3.13, 5.173], [3.613, 4.119, 5.4], [4.058, 7.692, 8.692], [3.371, 1.283, 7.791], [7.252, 8.236, 4.88], [1.771, 8.842, 8.461], [5.927, 3.679, 1.03], [7.625, 0.035, 1.615], [1.635, 6.429, 9.424], [4.642, 6.038, 0.625], [6.831, 5.353, 5.848], [5.444, 2.305, 6.095], [9.845, 2.013, 2.054], [8.143, 3.987, 2.494], [4.807, 7.096, 4.995], [4.617, 3.567, 8.796], [6.106, 1.062, 8.783], [3.743, 4.48, 2.432], [4.419, 9.179, 3.759]], "Si": [[3.966, 0.608, 2.899], [4.593, 3.004, 4.849], [8.384, 9.208, 5.415], [5.378, 7.088, 9.471], [4.355, 8.619, 5.364], [2.608, 7.769, 9.407]], "Y": [[3.927, 6.576, 2.863], [0.02, 7.431, 7.971], [2.005, 3.034, 2.547]]}}, "structure_relaxed_by_dft": {"cubic_cell_side_angstrom": 9.862, "positions_angstrom": {"Al": [[6.285, 2.962, 9.274], [8.199, 0.994, 8.443], [9.018, 0.537, 2.585], [9.579, 4.688, 3.596], [1.766, 8.794, 2.297], [5.052, 0.994, 7.298], [7.299, 5.36, 7.576], [8.703, 8.551, 0.737], [6.483, 6.636, 4.726], [0.747, 7.105, 4.826], [9.368, 1.716, 6.002], [6.929, 3.509, 5.846], [9.85, 3.85, 8.105], [1.947, 4.523, 5.883], [4.215, 4.212, 0.695], [2.971, 2.904, 8.537], [6.15, 0.15, 0.671], [2.145, 0.112, 6.985], [0.437, 5.664, 0.645], [6.471, 4.373, 2.625], [8.853, 3.106, 1.138]], "O": [[1.712, 3.768, 7.546], [9.113, 6.92, 0.359], [0.841, 4.95, 2.17], [3.856, 1.967, 3.9], [2.653, 3.222, 0.398], [9.227, 6.243, 4.196], [5.972, 3.532, 4.143], [7.818, 2.152, 0.076], [2.835, 8.866, 5.847], [8.834, 0.398, 4.296], [9.691, 8.308, 5.882], [9.054, 5.376, 7.626], [1.084, 1.08, 6.081], [5.845, 8.337, 0.4], [8.086, 0.433, 6.624], [5.261, 9.437, 6.382], [4.982, 0.944, 1.675], [1.479, 6.187, 6.126], [1.063, 3.861, 4.479], [9.693, 4.125, 9.831], [8.722, 9.265, 8.999], [9.324, 2.217, 7.797], [2.468, 0.537, 2.5], [6.479, 6.489, 8.535], [6.158, 6.032, 3.096], [2.778, 8.102, 1.029], [7.003, 3.643, 7.769], [0.114, 9.069, 1.891], [1.917, 7.57, 3.533], [8.494, 3.055, 5.32], [3.6, 4.099, 5.458], [4.004, 7.579, 8.552], [3.339, 1.284, 7.773], [7.231, 8.173, 4.995], [1.741, 8.824, 8.395], [5.954, 3.728, 1.051], [7.648, 9.758, 1.609], [1.622, 6.399, 9.325], [4.59, 5.996, 0.576], [6.815, 5.34, 5.886], [5.444, 2.323, 6.125], [9.818, 2.003, 2.084], [8.21, 4.074, 2.503], [4.741, 7.098, 5.0], [4.61, 3.508, 8.838], [6.116, 1.038, 8.773], [3.752, 4.462, 2.448], [4.495, 9.218, 3.766]], "Si": [[4.032, 0.647, 2.922], [4.598, 3.029, 4.871], [8.364, 9.176, 5.431], [5.296, 7.077, 9.43], [4.329, 8.634, 5.351], [2.587, 7.739, 9.31]], "Y": [[3.957, 6.57, 2.787], [0.012, 7.389, 7.916], [2.018, 3.019, 2.562]]}}, "run_times": ["a learned potential's quench at 7 K/ps in LAMMPS, 4 melts to a run, 4 runs (403 atoms): 3,285 to 4,091 s each on 4 vCPUs (AMD EPYC).", "a learned potential's quench of 6 small cells in LAMMPS (78 atoms): 260 s on 4 vCPUs (AMD EPYC).", "r²SCAN relaxation, 6 runs (78 atoms): 17 to 35 s each on 16 vCPUs (AMD EPYC, Intel Xeon).", "r²SCAN single point, 6 runs (78 atoms): 5 to 8 s each on 16 vCPUs (AMD EPYC, Intel Xeon).", "HSE06 single point, 6 runs (78 atoms): 9 to 49 s each on 16 vCPUs (AMD EPYC, Intel Xeon)."]}